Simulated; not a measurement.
{"series": "Adsorption of the hydrides of group 15 on Ge(100)-(2×1), with one Cl on each dimer atom", "what_changes": "the element", "about": "These values are gathered from the members' own records, and the series may have further members that aren't given here. A pair of members is compared in the methods that have both. The methods disagree on it if two put it in opposite orders, each by more than any stated margin, and it's otherwise too close to tell if one is within that margin. Signs are counted likewise. A percentage is null where the mean size is within the margin. Agreement between methods doesn't show that they're right.", "quantities": [{"quantity": "adsorption energy, in eV", "methods_and_checks": ["Plane-wave PAW DFT, with one adsorbate in a periodic slab's cell. A learned potential proposed the poses, r²SCAN+rVV10 relaxed the best, and the other functionals took its lowest structure, which they relaxed again on metals and left as it was elsewhere, so another form may be lower in them. Each value is for the lowest structure found in which the adsorbate stays whole, counted from the clean slab and the free adsorbate, and is negative for binding. A member that reacted in every start, or in effect in its lowest structure, is missing. Reactions weren't searched for and no barrier was calculated, so a member with no remark on a lower product may be only metastable too. Members can also differ in their cell, as each one's coverage shows, and unlike surfaces in their slab's thickness and in how fully they're ended."], "members": [{"member": "NH3", "note": "0.8 per nm²; N partly bonded to the surface's Ge at 2.44 Å, hydrogen-bonded, reaching below the outermost atoms; its class is unchecked against measurements", "r²SCAN+rVV10": -0.46, "rev-vdW-DF2": -0.41, "RPBE-D3": -0.34, "HSE06-D3": -0.42, "ωB97M-V": -0.44}, {"member": "PH3", "note": "0.8 per nm²; no bond to the surface; its class is unchecked against measurements", "r²SCAN+rVV10": -0.15, "rev-vdW-DF2": -0.14, "RPBE-D3": -0.15, "HSE06-D3": -0.19, "ωB97M-V": -0.16}, {"member": "AsH3", "note": "0.8 per nm²; no bond to the surface; its class is unchecked against measurements", "r²SCAN+rVV10": -0.16, "rev-vdW-DF2": -0.14, "RPBE-D3": -0.15, "HSE06-D3": -0.2, "ωB97M-V": -0.17}], "agreement": {"margin": 0.05, "all methods": {"on_each_member's_sign": {"agree": 3, "disagree": 0}, "on_each_pair's_order": {"agree": 2, "disagree": 0, "too_close_to_tell": 1}}, "rev-vdW-DF2 against r²SCAN+rVV10": {"on_each_member's_sign": {"agree": 3, "disagree": 0}, "on_each_pair's_order": {"agree": 2, "disagree": 0, "too_close_to_tell": 1}, "mean_difference": 0.0267, "mean_absolute_difference_as_percent_of_the_mean_size": 10.4, "mean_absolute_difference_in_changes_between_members_as_percent_of_their_mean_size": 12.9}, "RPBE-D3 against r²SCAN+rVV10": {"on_each_member's_sign": {"agree": 3, "disagree": 0}, "on_each_pair's_order": {"agree": 2, "disagree": 0, "too_close_to_tell": 1}, "mean_difference": 0.0433, "mean_absolute_difference_as_percent_of_the_mean_size": 16.9, "mean_absolute_difference_in_changes_between_members_as_percent_of_their_mean_size": 38.7}, "HSE06-D3 against r²SCAN+rVV10": {"on_each_member's_sign": {"agree": 3, "disagree": 0}, "on_each_pair's_order": {"agree": 2, "disagree": 0, "too_close_to_tell": 1}, "mean_difference": -0.0133, "mean_absolute_difference_as_percent_of_the_mean_size": 15.6, "mean_absolute_difference_in_changes_between_members_as_percent_of_their_mean_size": 25.8}, "ωB97M-V against r²SCAN+rVV10": {"on_each_member's_sign": {"agree": 3, "disagree": 0}, "on_each_pair's_order": {"agree": 2, "disagree": 0, "too_close_to_tell": 1}, "mean_difference": 0.0, "mean_absolute_difference_as_percent_of_the_mean_size": 5.2, "mean_absolute_difference_in_changes_between_members_as_percent_of_their_mean_size": 9.7}}}]}